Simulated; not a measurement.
{"film": "amorphous InGaZnO₄", "defect": "one Cl in place of an O", "series": "Cl atoms in place of O in amorphous InGaZnO₄, from site to site", "method": "Plane-wave PAW DFT in our DFT code, at the one k-point (¼, ¼, ¼) and at the film's own fixed lattice. r²SCAN found the structures, with the middle of a smooth cutoff at 330 eV in the searches and then at 540 eV. HSE06, DD-PBE0 and HISS are single points at those structures, at 510 eV. DD-PBE0 has 1/ε∞ = 0.276 of exact exchange, by the film's calculated ε∞, and HISS is a double range-separated hybrid. An even number of electrons was relaxed without spin, and then tested for a lower magnetic state in r²SCAN, but not in the hybrids. \"HSE06, relaxed\" is no single point, but has each structure converged again in HSE06. At each charge DFT relaxed starting structures about the site. Where a first round of those gave a form of the wanted sort, with an even number of electrons, a learned potential proposed more. The lowest form of that sort was taken, which needn't be the lowest in the cell. Where hops were searched, it then settled, step by step, into any lower minimum that it reaches with its charge kept, either over less than 0.2 eV or, if that minimum is no hop away, by a way no higher than its lowest hop. The film wasn't annealed about it. At +1 it's the ion Cl⁻ at the chosen O's site, or within 2.5 Å of it. At −1, r²SCAN searched for a form that traps two further electrons on metals, of which one lies within 4.2 Å of that site or of the ion. Where there is none, or the level (+1/−1) lies over the conduction edge, it's a shallow donor as far as this search shows, and any such trap is at most metastable. Its starts had the ion at or beside its site, so that form and level are for an ion that has had no time to diffuse away. Parting into a neutral vacancy and a distant ion is often lower, and is estimated apart, where both were calculated. That adds the vacancy's formation energy to that of the added ion that is its cell's lowest in r²SCAN, with no interaction or barrier. Charge 0 wasn't searched, since all three traps of one electron that we tested gave it to the band in a larger cell. A hop moves the defect by over 1.5 Å, or changes which anions are bonded to each other. It keeps its charge all the way, and in r²SCAN has a barrier back of at least 0.15 eV. Ways on which the charge leaves for a band weren't aimed at, and don't count. A move of under 2.5 Å counts only if the ion both loses a metal and gains one. Changing places with an O was hardly searched. A hop may only cross the void that it's in, and leaving that can take several times as much, so the lowest doesn't show how mobile it is. Its hops were aimed at places between the film's atoms. Most leave its own site vacant, though an O may move in. Those by way of a second vacancy, which may be far lower, weren't searched. A hop's barrier is r²SCAN's highest saddle over the start, with no zero-point energy or correction for images. Where it has several, those within 0.1 eV of that one were tested too, and some lower ones, as where its prefactor is large. Its rate adds the waiting time over any of them that lengthens the wait by a quarter or more in some method. An untested one may still be the slowest. A rate is along that one way, and counts no time in any minimum but the start. A hop's end may fall further. A single hop may be undone, so these aren't the activation energies of diffusion. Climbing-image nudged elastic bands (NEBs) ran towards the likeliest neighbouring minima. A saddle was sought at each hump, and any that converged was relaxed down both sides, until saddles, or NEBs with no hump, joined the two ends, or a few rounds had run. The lowest hops found are given, with each sort of end in turn. Rates are from harmonic transition-state theory with quantum modes and no thermal expansion, times Skodje and Truhlar's tunnelling factor for a parabolic barrier. A prefactor is one saddle's rate divided by exp(−barrier/kT), so it includes the zero-point energy, which the barrier leaves out. Every method's rate has r²SCAN's prefactor, in which any other mode within 15 cm⁻¹ of zero counts as 15. The modes are the whole cell's, at the lower cutoff. Structures and charges are r²SCAN's. A way that was still unjoined after a few rounds of NEBs was dropped, unless those put it under every joined hop, in which case more were run. In, Ga and Zn count as bonded to O, F or N within 2.65, 2.35 and 2.5 Å, and to Cl within 0.35 more. Two anions are bonded within 2.1 Å, or 2.3 with Cl. A metal's count of O leaves out an added O₂. Its bond to O is broken or made if it passes that length by 0.15 Å on both sides.", "film's_making": "The film is modelled by 8 cubic, periodic and stoichiometric cells of 168 atoms, with no surface and no hydrogen of their own. A learned potential cooled each from a melt, at 10 K/ps from 1,900 to 700 K, at no pressure. r²SCAN relaxed the cells to zero pressure, though a cube keeps a shear stress of about 1 GPa, and aged them: it put a vacancy (neutral, and +2) or a proton at each O, or a hydride beside each metal atom, relaxed, undid that and relaxed again, and kept any form that was over 0.04 eV lower with no O–O or metal–metal bond. A wider search can still find lower ones. A sputtered or ALD film isn't made so, and its structure may differ.", "known_errors": "At 14 sites of seven such defects in two compositions, r²SCAN's search was repeated with about twice the starts and paths. Two, of F and Cl in an O's place, found lower starts and hadn't ended. Of the others' 14 lowest barriers, eight stayed within 0.05 eV, and six fell, by 3 to 23%, so a lower hop is often missed. Converged again in cells four times as large, in r²SCAN at the lower cutoff, 13 barriers moved by 0.06 eV (root mean square; 4% of their mean), and one of them by about 20%. Another, which moves 26 atoms, didn't converge there. At the same structures, 94 r²SCAN barriers, none of them O₂'s, differed in VASP by 0.05 eV (root mean square; 4% of their mean), and the oxide ion's by 9%. Against the RPA at the same structures, 131 barriers of F, Cl, N₂ and the oxide ion differed by 8% in r²SCAN, 4% in HSE06, 5% in DD-PBE0 and 14% in HISS (root mean squares, over their mean of 1.3 eV). These defects' prefactors weren't tested, and nor was the harmonic approximation.", "lab_check": "We know of no measured barrier or rate that is surely this defect's, so these values are unchecked.", "cell": {"atoms": "In24 Ga24 Zn24 O96", "side_Å": 12.75, "film's_density_g/cm³": 5.84}, "site": "cell 6, site 132 (GaZn3), an O that was chosen at random, apart from its cell's others", "charges": [{"charge": "+1", "start": {"it_is": "a chloride ion", "its_anions": [{"atom": "Cl", "its_metals_(and_how_many_O_each_has)": "Zn at 2.23 Å (3 O), Zn at 2.50 Å (4 O), Zn at 2.52 Å (4 O)", "Bader_charge_e": -0.62}]}, "search": "18 relaxations at neighbouring places, 11 NEBs and 0 saddles, some of which may be the same", "hops": "None with a converged saddle, and its charge and spin kept all the way, was found within about 3.5 eV, which doesn't show that there is none."}], "note_on_the_runs": "A run of rough relaxations has up to four, with the time of all and the steps of the longest.", "run_times": ["rough r²SCAN relaxations of a search, in our DFT code, 5 runs (168 atoms): 564 to 892 s each on 4 vCPUs (AMD EPYC, Intel Xeon).", "rough r²SCAN bands, with their saddles and descents, in our DFT code, 11 runs (168 atoms): 334 to 2,695 s each on 4 vCPUs (AMD EPYC, Intel Xeon)."]}